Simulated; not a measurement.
{"series": "Defects on a site of N in wurtzite GaN, at the charge 0", "what_changes": "the guest", "about": "These values are gathered from the members' own records, and the series may have further members that aren't given here. A pair of members is compared in the methods that have both. The methods disagree on it if two put it in opposite orders, each by more than any stated margin, and it's otherwise too close to tell if one is within that margin. Signs are counted likewise. A percentage is null where the mean size is within the margin. Agreement between methods doesn't show that they're right.", "quantities": [{"quantity": "the relaxation volume, in Å³", "methods_and_checks": ["Plane-wave PAW DFT, from supercells' stresses, with each method on its own lattice. Against measurements, and as a share of their mean size, HSE06 missed the volumes of 12 dopants in Si, Ge, GaAs and diamond by 20% on average, the pressure shifts of 16 levels in Si, Ge, GaAs and InP by 19%, and the traceless dipoles of 6 defects in Si and diamond by 26%, with every clear sign right. Most of those levels' shifts are largely the band's own. No other host was checked, and so no oxide or nitride."], "members": [{"member": "As on a site of N", "HSE06": 17.3, "DD-r²SCAN": 17.0, "r²SCAN": 17.3}, {"member": "F on a site of N", "HSE06": 5.8, "DD-r²SCAN": 5.4, "r²SCAN": 5.6}, {"member": "Ga on a site of N", "HSE06": 18.6, "DD-r²SCAN": 18.1, "r²SCAN": 18.3}, {"member": "Ge on a site of N", "HSE06": 18.3, "DD-r²SCAN": 18.0, "r²SCAN": 18.2}, {"member": "P on a site of N", "HSE06": 14.5, "DD-r²SCAN": 14.3, "r²SCAN": 14.5}, {"member": "Sb on a site of N", "HSE06": 24.2, "DD-r²SCAN": 24.0, "r²SCAN": 24.5}, {"member": "Si on a site of N", "HSE06": 17.4, "DD-r²SCAN": 17.2, "r²SCAN": 17.3}, {"member": "a vacancy of N", "HSE06": -1.5, "DD-r²SCAN": -1.7, "r²SCAN": -1.6}], "agreement": {"margin": 0.7, "all methods": {"on_each_member's_sign": {"agree": 8, "disagree": 0}, "on_each_pair's_order": {"agree": 26, "disagree": 0, "too_close_to_tell": 2}}, "DD-r²SCAN against HSE06": {"on_each_member's_sign": {"agree": 8, "disagree": 0}, "on_each_pair's_order": {"agree": 26, "disagree": 0, "too_close_to_tell": 2}, "mean_difference": -0.287, "mean_absolute_difference_as_percent_of_the_mean_size": 2.0, "mean_absolute_difference_in_changes_between_members_as_percent_of_their_mean_size": 1.4}, "r²SCAN against HSE06": {"on_each_member's_sign": {"agree": 8, "disagree": 0}, "on_each_pair's_order": {"agree": 26, "disagree": 0, "too_close_to_tell": 2}, "mean_difference": -0.0625, "mean_absolute_difference_as_percent_of_the_mean_size": 0.9, "mean_absolute_difference_in_changes_between_members_as_percent_of_their_mean_size": 2.2}}}]}